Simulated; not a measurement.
{"formula": "Sr3Gd4O9", "space_group": "R3", "property": "Bader charges", "method": {"name": "r²SCAN, with Bader's analysis of the density", "program": "our DFT code", "known_error": "In our tests on over 100 crystals, our DFT code's and VASP's mean charges of an element differed by 0.01 e in the median, and by about 0.3 e at most, in perchlorates, where our DFT code's match a calculation with all the electrons."}, "notes": ["A Bader charge is not an oxidation state: in a salt it's usually smaller, and in an alloy it also counts how the atoms share the space.", "Our own script averages the atoms' charges, and gives any maximum of the density on a bond between two like atoms of a non-metal or metalloid to those atoms.", "The remaining notes are on the crystal's structure and ground state.", "The gap in r²SCAN is typically 20 to 30% too narrow, by our tests.", "r²SCAN can choose the wrong magnetic order, or give one to a crystal that really has none."], "caution": "The crystal's structure or ground state is in some doubt; see the notes after the results.", "values": {"mean_charges_e": {"Sr": 1.58, "Gd": 2.07, "O": -1.45}, "mean_basin_volumes_Å3": {"Sr": 18.4, "Gd": 15.2, "O": 16.9}}, "structure": {"cell": {"a": 6.008, "c": 25.688}, "sites": [["Sr", "3a", 0, 0, 0], ["Sr", "3a", 0, 0, 0.1771], ["Sr", "3a", 0, 0, 0.5693], ["Gd", "3a", 0, 0, 0.3076], ["Gd", "3a", 0, 0, 0.4333], ["Gd", "3a", 0, 0, 0.7433], ["Gd", "3a", 0, 0, 0.8717], ["O", "9b", 0.0201, 0.6239, 0.0361], ["O", "9b", 0.0665, 0.3369, 0.9226], ["O", "9b", 0.0713, 0.732, 0.4825]], "relaxed_in": "r²SCAN", "starting_structure": "a guess, made by putting other elements into a known structure and scaling its cell"}, "ground_state": {"method": "r²SCAN", "program": "our DFT code", "energy_above_hull_meV_per_atom": 75, "magnetic_order": "ferrimagnetic", "kind_of_order_is_decided_in_this_method": false}, "notes_on_the_results": {"notes": ["The remaining notes are on the crystal's structure and ground state.", "The magnetic order is undecided, since the lowest states are too close to rank with confidence. Its opposed Gd moments are equal, as in an antiferromagnet, and it counts as ferrimagnetic only because no symmetry relates their sites."]}, "run_times": {"this_property": ["Our DFT code, r²SCAN single point with Bader charges (16 atoms, 196 k-points, spin-polarised): 36 s on 16 vCPUs (AMD EPYC)."]}}